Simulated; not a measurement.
{"series": "Adsorption of the compounds MCl5 on AlN(0001), with NH₂ on three in four of the top Al atoms and NH₃ on the rest", "what_changes": "the central atom M", "about": "These values are gathered from the members' own records, and the series may have further members that aren't given here. A pair of members is compared in the methods that have both. The methods disagree on it if two put it in opposite orders, each by more than any stated margin, and it's otherwise too close to tell if one is within that margin. Signs are counted likewise. A percentage is null where the mean size is within the margin. Agreement between methods doesn't show that they're right.", "quantities": [{"quantity": "adsorption energy, in eV", "methods_and_checks": ["Plane-wave PAW DFT, with one adsorbate in a periodic slab's cell. A learned potential proposed the poses, r²SCAN+rVV10 relaxed the best, and the other functionals took its lowest structure, which they relaxed again on metals and left as it was elsewhere, so another form may be lower in them. Each value is for the lowest structure found in which the adsorbate stays whole, counted from the clean slab and the free adsorbate, and is negative for binding. A member that reacted in every start, or in effect in its lowest structure, is missing. Reactions weren't searched for and no barrier was calculated, so a member with no remark on a lower product may be only metastable too. Members can also differ in their cell, as each one's coverage shows, and unlike surfaces in their slab's thickness and in how fully they're ended."], "members": [{"member": "MoCl5", "note": "1.0 per nm²; Mo bonded to the surface's N at 1.83 Å, hydrogen-bonded, with 2 N–H bonds of the slab opened; the search also met a lower product of a reaction, at -1.63 eV in r²SCAN+rVV10; its class is unchecked against measurements", "r²SCAN+rVV10": -1.38, "rev-vdW-DF2": -1.12, "RPBE-D3": -1.38, "HSE06-D3": -1.76, "ωB97M-V": -1.56}, {"member": "TaCl5", "note": "1.0 per nm²; Ta partly bonded to the surface's N at 3.05 Å, hydrogen-bonded; its class is unchecked against measurements", "r²SCAN+rVV10": -0.67, "rev-vdW-DF2": -0.52, "RPBE-D3": -0.68, "HSE06-D3": -0.78, "ωB97M-V": -0.75}, {"member": "WCl5", "note": "1.0 per nm²; W bonded to the surface's N at 1.85 Å, hydrogen-bonded, with 2 N–H bonds of the slab opened; its class is unchecked against measurements; its own record has a doubt", "r²SCAN+rVV10": -1.4, "rev-vdW-DF2": -1.19, "RPBE-D3": -1.51, "HSE06-D3": -1.79}], "agreement": {"margin": 0.05, "all methods": {"on_each_member's_sign": {"agree": 3, "disagree": 0}, "on_each_pair's_order": {"agree": 2, "disagree": 0, "too_close_to_tell": 1}}, "rev-vdW-DF2 against r²SCAN+rVV10": {"on_each_member's_sign": {"agree": 3, "disagree": 0}, "on_each_pair's_order": {"agree": 2, "disagree": 0, "too_close_to_tell": 1}, "mean_difference": 0.207, "mean_absolute_difference_as_percent_of_the_mean_size": 18.0, "mean_absolute_difference_in_changes_between_members_as_percent_of_their_mean_size": 15.1}, "RPBE-D3 against r²SCAN+rVV10": {"on_each_member's_sign": {"agree": 3, "disagree": 0}, "on_each_pair's_order": {"agree": 2, "disagree": 0, "too_close_to_tell": 1}, "mean_difference": -0.04, "mean_absolute_difference_as_percent_of_the_mean_size": 3.5, "mean_absolute_difference_in_changes_between_members_as_percent_of_their_mean_size": 15.1}, "HSE06-D3 against r²SCAN+rVV10": {"on_each_member's_sign": {"agree": 3, "disagree": 0}, "on_each_pair's_order": {"agree": 2, "disagree": 0, "too_close_to_tell": 1}, "mean_difference": -0.293, "mean_absolute_difference_as_percent_of_the_mean_size": 25.5, "mean_absolute_difference_in_changes_between_members_as_percent_of_their_mean_size": 38.4}, "ωB97M-V against r²SCAN+rVV10": {"on_each_member's_sign": {"agree": 2, "disagree": 0}, "on_each_pair's_order": {"agree": 1, "disagree": 0}, "mean_difference": -0.13, "mean_absolute_difference_as_percent_of_the_mean_size": 12.7, "mean_absolute_difference_in_changes_between_members_as_percent_of_their_mean_size": 14.1}}}]}